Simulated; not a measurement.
{"formula": "Ra2GdTaO6", "space_group": "Fm-3m", "property": "magnetic ground state among collinear orders", "method": {"name": "r²SCAN", "program": "dft", "known_error": "On compounds whose moments are Gd's in our tests, it told rightly whether a magnet has a net moment or is an antiferromagnet in 74 of 88, and gave a net moment to 14 of the 68 antiferromagnets."}, "notes": ["The moments are spins alone, and a site's is that within a sphere whose radius is about 0.4 of its atom's shortest bond.", "The values with spin–orbit coupling rest on a further run, with no atom moved and the spins started along c. All the others leave it out.", "Nearly all the compounds of Ra from which the hull is built are copies of like elements' compounds, so a missing competing phase is likelier than usual.", "In a wide-gap oxide of Ti, V, Nb, Ta, Mo or W, the gap in r²SCAN is typically 0 to 15% below the measured edge of absorption, by our tests.", "With spin–orbit coupling a gap in r²SCAN is usually too narrow, so it needn't be nearer the real one than the gap without."], "caution": "Some of these results are doubtful; see the notes after them.", "structure": {"cell": {"a": 8.595}, "sites": [["Ra", "8c", 0.25, 0.25, 0.25], ["Gd", "4a", 0, 0, 0], ["Ta", "4b", 0.5, 0.5, 0.5], ["O", "24e", 0.2669, 0, 0]], "relaxed_in": "r²SCAN", "starting_structure": "a guess, made by putting other elements into another crystal's structure, with its cell estimated from like compounds, by learned potentials and a fit to DFT's volumes"}, "values": {"magnetic_order": "ferromagnetic", "kind_of_order_is_decided_in_this_method": false, "net_moment_μB_per_formula_unit": 7.0, "magnetisation_T": 0.51, "site_moments_μB": {"Gd": 6.85}, "with_spin_orbit": {"sizes_of_spin_moments_μB": {"Gd": 6.81}, "net_spin_moment_μB_per_formula_unit": 6.97}, "without_it_on_the_same_k_points": {"sizes_of_spin_moments_μB": {"Gd": 6.85}, "net_spin_moment_μB_per_formula_unit": 7.0}, "list_of_orders": [{"order": "parallel spins", "energy_meV_per_magnetic_atom": 0}, {"order": "spins opposed in 2/3 of the Gd–Gd pairs at 6.08 Å", "energy_meV_per_magnetic_atom": 0.1}, {"order": "spins opposed in half of the Gd–Gd pairs at 6.08 Å", "energy_meV_per_magnetic_atom": 0.1}]}, "ground_state": {"method": "r²SCAN", "program": "dft", "energy_above_hull_meV_per_atom": 0}, "notes_on_the_results": {"notes": ["By their coarse meshes of k-points, the list's energies can be several meV off.", "The lowest orders that were compared lie within 1 meV per magnetic atom of each other, so in this method the crystal would order only below about 10 K, if at all, unless other pairs of spins couple more strongly.", "The magnetic order is undecided, since the lowest states are too close to rank with confidence. One of them has opposed spins and no net moment, and the values are for another.", "This is the lowest state found from three collinear starts. The list's distances and energies, per Gd, are from rougher runs with fewer k-points, on the structure relaxed from parallel spins. With the full k-points, and relaxed only where that promised a gain, the best other state lies 0.1 meV per Gd higher. The gap depends on the order: in r²SCAN and on the same k-points, another state, with opposed spins and no net moment, has a gap that is 0.09 eV wider. In the rougher runs, an opposed order at +0.1 meV per Gd has a gap in r²SCAN that is 0.21 eV wider than parallel spins'."]}}